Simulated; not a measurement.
{"material": "I4/mmm Sm₂O₂Te(103) on F-43m AlSb(110)", "family": "junctions of semiconductors and insulators", "design": {"substrate": "AlSb", "film": "Sm2O2Te", "fit": 1}, "method": "One abrupt interface between two stoichiometric slabs in vacuum, at 0 K, with the film strained to the substrate. Indices are on the axes of each space group's standard setting. Each crystal was relaxed beforehand in r²SCAN+rVV10 in VASP. The learned potential PET-MAD ranked its faces and endings, and with D3 chose the arrangement, and but for magnetic metals and some other magnets set the film's thinning and inner displacements and each slab's far face, which DFT holds as they are. r²SCAN+rVV10 in our DFT code (PAW, 480 eV, dipole correction) relaxed up to 6 Å on each side of the interface, and the same atoms of each slab alone, for up to three pairs of endings. The values are those of the pair with the highest work of separation less the cost of its two cuts, which is the potential's less what the bare slabs gain in DFT. Band edges are those of the unstrained bulk crystals in HSE06, plus any spin–orbit shift from r²SCAN in VASP, lined up by the atoms' potentials in each slab's middle, and followed to the interface along any field there.", "check_against_measurements": {"summary": "The valence offsets were compared with published measurements on 103 pairs, whatever face was measured, and the conduction offsets on 40, many of them derived from measured gaps. They were 0.91 and 0.93 eV off (root mean square). Half of the valence offsets were within 0.38 eV, but 19 missed by over 1 eV, and the worst by 3.9 eV. Sorted afterwards, those with a face that is said to be made neutral by a partly filled plane, or with a warning of a field, did no better than predicting no change, and those with a gap of over 6 eV were about 1.2 eV off. The work and the dipole are unchecked. About a fifth of the library was added after this comparison: most of its magnets, ordered alloys and semimetals, every crystal of over 24 atoms, and those with Pr, Nd or a noble gas.", "properties": {"valence offset": {"bar": "missed, with a mean error in a change of 0.92 eV, against a bar of 0.35 and 1.76 for predicting no change", "least_change_taken_as_resolved": "0.95 eV"}, "conduction offset": {"bar": "missed, with a mean error in a change of 0.70 eV, against a bar of 0.35 and 1.42 for predicting no change", "least_change_taken_as_resolved": "0.95 eV"}}}, "known_limit": "Where our DFT code holds a lanthanide's 4f shell in the core, it uses pslibrary's PAW files with an added f projector. That projector was set by agreement with VASP, so a repeat in VASP isn't wholly independent. Our DFT code often warns that a k-mesh, which is shifted off Γ, lacks the crystal's symmetry. For 107 bulk crystals with that warning, the HSE06 gaps were within 0.1 eV of VASP's. Its effect on the slabs is untested.", "warnings": ["The 4f electrons of Sm are held in the core, as for a trivalent atom, by pslibrary's PAW files with an added f projector that was set by agreement with VASP.", "Nothing tests how far the two crystals would react in time, or whether this interface could be grown. Other faces, endings or oxygen contents can give very different values."], "caution": "Some of these results are doubtful; see the notes after them.", "substrate": {"formula": "AlSb", "space_group": "F-43m", "lattice_lengths_A": [6.165, 6.165, 6.165], "face": "(110)", "cells_in_the_ending": 1, "outer_planes_before_relaxing": "AlSb, AlSb at 2.2 Å", "on_the_relaxed_bare_face": "each element's outermost atom lies at a depth of 0.0 Å for Sb and 0.8 Å for Al", "hse06_gap_eV": 1.55, "r2scan_rvv10_gap_without_spin_orbit_coupling_eV": 1.45, "spin_orbit_coupling_included": true, "bare_ionisation_energy_eV": 5.07, "bare_electron_affinity_eV": 3.51}, "film": {"formula": "Sm2O2Te", "space_group": "I4/mmm", "lattice_lengths_A": [3.991, 3.991, 12.676], "face": "(103)", "cells_in_the_ending": 1, "outer_planes_before_relaxing": "O, Sm₂Te at 0.7 Å, O at 1.5 Å, O at 2.9 Å", "on_the_relaxed_bare_face": "each element's outermost atom lies at a depth of 0.0 Å for O, 0.6 Å for Te and 0.7 Å for Sm", "note": "The lattice lengths are the unstrained crystal's, and the bare levels the strained film's.", "hse06_gap_eV": 2.03, "r2scan_rvv10_gap_without_spin_orbit_coupling_eV": 1.81, "spin_orbit_coupling_included": true, "bare_ionisation_energy_eV": 4.58, "bare_electron_affinity_eV": 2.55}, "fit": "3 cells of Sm₂O₂Te(103) on 4 of AlSb(110), with [33-1] along [1-1-1], in 107.5 Å² and 193 atoms; the film is strained by +3.0% and +0.0% in the plane and −0.8% along its normal", "values": {"valence_offset_eV": -1.14, "conduction_offset_eV": -0.67, "work_of_separation_J_per_m2": 0.91, "shortest_distance_across_A": 1.82, "interface_dipole_eV": -1.63, "alignment": "staggered (type II), with the lower conduction edge in Sm₂O₂Te and the higher valence edge in AlSb"}, "standard_errors": {}, "definitions": {"valence_offset_eV": "The film's valence edge less the substrate's.", "conduction_offset_eV": "The film's conduction edge less the substrate's.", "work_of_separation_J_per_m2": "The energy to part the interface into two relaxed slabs, with the film still strained.", "shortest_distance_across_A": "The shortest distance between an atom of the substrate and one of the film.", "interface_dipole_eV": "How far joining raises the film's levels against the substrate's, from where a common vacuum level puts them."}, "search": ["the learned potential PET-MAD, with D3's dispersion, relaxed 32 placings, and has a work of separation of 0.95 J/m² for this one", "AlSb ends, before relaxing and in one cell of its face, in AlSb, AlSb at 2.2 Å", "Sm₂O₂Te ends, before relaxing and in one cell of its face, in O, Sm₂Te at 0.7 Å, O at 1.5 Å, O at 2.9 Å", "the potential has no spin, and was given Y in place of Sm"], "other_endings": [], "bonding": "shortest distance across 1.82 Å (O–Al, the film's atom first); contacts within 1.17 times their covalent radii and 0.7 Å of both atoms' shortest: O–Al 1.9 per nm² at 1.82–1.83 Å, Te–Al 1.9 per nm² at 2.79–2.89 Å, Sm–Sb 4.7 per nm² at 3.08–3.77 Å", "structure": {"cell_A": [[8.719, 6.165, 0.0], [-8.719, 6.165, 0.0], [0.0, 0.0, 56.0]], "symbols": "Al Sb Al Sb Al Sb Al Sb Al Sb Al Sb Al Sb Al Sb Al Sb Al Sb Al Sb Al Sb Al Sb Al Sb Al Sb Al Sb Al Sb Al Sb Al Sb Al Sb Al Sb Al Sb Al Sb Al Sb Al Sb Al Sb Al Sb Al Sb Al Sb Al Sb Al Sb Al Sb Al Sb Al Sb Al Sb Al Sb Al Sb Al Sb Al Sb Al Sb Al Sb Al Sb Al Sb Al Sb O Sm Te Sm O O Sm Te Sm O O Sm Te Sm O O Sm Te Sm O O Sm Te Sm O O Sm Te Sm O O Sm Te Sm O O Sm Te Sm O O Sm Te Sm O O Sm Te Sm O O Sm Te Sm O O Sm Te Sm O O Sm Te Sm O O Sm Te Sm O O Sm Te Sm O O Sm Te Sm O O Sm Te Sm O O Sm Te Sm O O Sm Te Sm O O Sm Te Sm O O Sm Te Sm O", "substrate_atoms": 88, "positions_from_the_learned_potential_A": [[-4.37, 6.65, 7.75], [-2.18, 7.9, 6.94], [-2.18, 9.22, 9.27], [4.36, 4.61, 9.41], [-4.36, 6.19, 11.57], [-2.18, 7.74, 11.52], [-2.18, 9.25, 13.72], [4.36, 4.62, 13.72], [-4.36, 6.17, 15.9], [-2.18, 7.71, 15.9], [-2.18, 9.25, 18.08], [4.36, 4.62, 18.08], [-4.36, 6.17, 20.26], [-2.18, 7.71, 20.26], [-2.18, 9.25, 22.44], [4.36, 4.62, 22.44], [-4.37, 6.09, 24.72], [-2.18, 7.62, 24.51], [-2.14, 9.36, 26.48], [4.3, 4.52, 26.61], [-4.29, 6.7, 28.99], [-2.13, 8.17, 28.74], [-0.01, 0.49, 7.75], [2.18, 1.73, 6.94], [2.18, 3.06, 9.27], [0.0, 4.61, 9.41], [-0.0, 0.02, 11.57], [2.18, 1.57, 11.52], [2.18, 3.08, 13.72], [0.0, 4.62, 13.72], [-0.0, 0.0, 15.9], [-6.54, 7.71, 15.9], [2.18, 3.08, 18.08], [-0.0, 4.62, 18.08], [-0.0, 0.0, 20.26], [2.18, 1.54, 20.26], [2.18, 3.08, 22.44], [0.0, 4.62, 22.44], [-8.71, 6.16, 24.62], [-6.54, 7.67, 24.56], [2.05, 3.11, 26.66], [-0.12, 4.64, 26.93], [-8.66, 6.14, 28.87], [2.08, 1.8, 28.9], [-0.01, 6.65, 7.75], [2.18, 7.9, 6.94], [2.18, 9.22, 9.27], [0.0, 10.77, 9.41], [-0.0, 6.19, 11.57], [2.18, 7.74, 11.52], [2.18, 9.25, 13.72], [-0.0, 10.79, 13.72], [-0.0, 6.17, 15.9], [2.18, 7.71, 15.9], [2.18, 9.25, 18.08], [-0.0, 10.79, 18.08], [-0.0, 6.17, 20.26], [2.18, 7.71, 20.26], [2.18, 9.25, 22.44], [-0.0, 10.79, 22.44], [-0.0, 6.12, 24.67], [2.17, 7.7, 24.6], [2.3, 9.15, 26.83], [0.14, 10.72, 26.73], [-0.07, 6.54, 28.91], [2.36, 7.53, 28.93], [4.35, 6.65, 7.75], [-2.18, 1.73, 6.94], [-2.18, 3.06, 9.27], [-4.36, 4.61, 9.41], [4.36, 6.19, 11.57], [-2.18, 1.57, 11.52], [-2.18, 3.08, 13.72], [-4.36, 4.62, 13.72], [4.36, 6.17, 15.9], [6.54, 7.71, 15.9], [-2.18, 3.08, 18.08], [-4.36, 4.62, 18.08], [4.36, 6.17, 20.26], [-2.18, 1.54, 20.26], [-2.18, 3.08, 22.44], [-4.36, 4.62, 22.44], [4.36, 6.22, 24.58], [-2.17, 1.57, 24.64], [-2.27, 3.03, 26.9], [-4.35, 4.68, 27.04], [4.46, 5.72, 28.94], [6.5, 7.43, 28.87], [4.36, 6.95, 49.06], [6.47, 6.96, 48.37], [0.45, 7.01, 48.51], [3.65, 4.92, 48.4], [5.7, 4.9, 47.74], [6.95, 6.96, 46.26], [0.41, 4.92, 45.78], [3.28, 6.82, 45.74], [6.28, 4.9, 45.55], [-0.33, 6.96, 44.98], [1.02, 4.87, 43.66], [3.14, 4.73, 43.03], [6.07, 6.92, 42.93], [0.28, 7.06, 42.84], [2.4, 6.93, 42.21], [3.77, 4.87, 40.79], [5.88, 4.73, 40.15], [0.09, 4.87, 40.06], [3.03, 7.06, 39.96], [5.14, 6.93, 39.33], [6.51, 4.87, 37.91], [-0.1, 6.79, 37.28], [2.83, 4.87, 37.18], [5.77, 7.06, 37.08], [-0.84, 0.76, 36.45], [0.51, 6.89, 35.1], [2.64, 6.91, 34.5], [5.72, 4.91, 34.16], [-0.17, 4.78, 34.37], [2.0, 4.84, 33.77], [3.24, 6.9, 32.33], [5.38, 7.17, 31.74], [-0.07, 10.97, 31.25], [2.4, 4.88, 31.63], [4.49, 4.92, 30.6], [-4.35, 4.9, 49.06], [-2.25, 4.9, 48.37], [0.45, 11.12, 48.51], [3.65, 9.03, 48.4], [-3.02, 2.84, 47.74], [-1.77, 4.91, 46.26], [0.41, 9.03, 45.78], [-5.44, 4.77, 45.74], [-2.44, 2.85, 45.55], [-0.33, 11.07, 44.98], [1.02, 8.98, 43.66], [3.14, 8.84, 43.03], [-2.65, 4.87, 42.93], [0.28, 11.17, 42.84], [-6.32, 4.87, 42.21], [3.77, 8.98, 40.79], [-2.84, 2.68, 40.15], [0.09, 8.98, 40.06], [-5.69, 5.01, 39.96], [-3.58, 4.87, 39.33], [-2.21, 2.82, 37.91], [-0.1, 10.9, 37.28], [2.83, 8.98, 37.18], [-2.95, 5.01, 37.08], [-0.84, 4.87, 36.45], [0.49, 10.99, 35.09], [-6.1, 4.83, 34.58], [-3.18, 2.89, 34.5], [-0.23, 8.92, 34.37], [1.9, 8.94, 33.79], [-5.49, 4.89, 32.46], [-3.34, 4.81, 31.91], [-0.4, 2.76, 31.88], [2.53, 9.02, 31.68], [-4.07, 2.94, 31.25], [-4.35, 9.01, 49.06], [-2.25, 9.01, 48.37], [0.45, 2.9, 48.51], [-5.07, 6.97, 48.4], [-3.02, 6.95, 47.74], [-1.77, 9.02, 46.26], [0.41, 0.81, 45.78], [3.28, 2.71, 45.74], [-2.44, 6.96, 45.55], [-0.33, 2.85, 44.98], [1.02, 0.76, 43.66], [-5.58, 6.79, 43.03], [-2.65, 8.98, 42.93], [0.28, 2.95, 42.84], [2.4, 2.82, 42.21], [-4.95, 6.93, 40.79], [-2.84, 6.79, 40.15], [0.09, 0.76, 40.06], [3.03, 2.95, 39.96], [-3.58, 8.98, 39.33], [-2.21, 6.93, 37.91], [-0.1, 2.68, 37.28], [-5.89, 6.92, 37.18], [-2.95, 9.12, 37.08], [-0.84, 8.98, 36.45], [0.58, 2.79, 35.18], [2.69, 2.8, 34.49], [-3.11, 7.1, 34.32], [-0.19, 0.76, 34.36], [-6.76, 6.92, 33.85], [3.29, 2.82, 32.26], [-3.43, 9.07, 31.46], [-0.46, 6.54, 31.65], [-6.27, 6.88, 31.72], [-4.16, 6.63, 30.83]], "relaxed_positions_A": [[-4.37, 6.65, 7.75], [-2.18, 7.9, 6.94], [-2.18, 9.22, 9.27], [4.36, 4.61, 9.41], [-4.36, 6.19, 11.57], [-2.18, 7.74, 11.52], [-2.18, 9.25, 13.72], [4.36, 4.62, 13.72], [-4.36, 6.17, 15.9], [-2.18, 7.71, 15.9], [-2.18, 9.25, 18.08], [4.36, 4.62, 18.08], [-4.36, 6.17, 20.26], [-2.18, 7.71, 20.26], [-2.18, 9.25, 22.44], [4.36, 4.62, 22.44], [-4.37, 6.1, 24.71], [-2.18, 7.63, 24.52], [-2.13, 9.36, 26.48], [4.31, 4.52, 26.63], [-4.3, 6.69, 28.99], [-2.13, 8.15, 28.74], [-0.01, 0.49, 7.75], [2.18, 1.73, 6.94], [2.18, 3.06, 9.27], [0.0, 4.61, 9.41], [-0.0, 0.02, 11.57], [2.18, 1.57, 11.52], [2.18, 3.08, 13.72], [0.0, 4.62, 13.72], [0.0, 0.0, 15.9], [-6.54, 7.71, 15.9], [2.18, 3.08, 18.08], [0.0, 4.62, 18.08], [0.0, 0.0, 20.26], [2.18, 1.54, 20.26], [2.18, 3.08, 22.44], [0.0, 4.62, 22.44], [-8.71, 6.16, 24.62], [-6.54, 7.67, 24.56], [2.06, 3.12, 26.64], [-0.11, 4.65, 26.93], [-8.71, 6.17, 28.89], [2.07, 1.8, 28.89], [-0.01, 6.65, 7.75], [2.18, 7.9, 6.94], [2.18, 9.22, 9.27], [0.0, 10.77, 9.41], [-0.0, 6.19, 11.57], [2.18, 7.74, 11.52], [2.18, 9.25, 13.72], [0.0, 10.79, 13.72], [0.0, 6.17, 15.9], [2.18, 7.71, 15.9], [2.18, 9.25, 18.08], [0.0, 10.79, 18.08], [0.0, 6.17, 20.26], [2.18, 7.71, 20.26], [2.18, 9.25, 22.44], [0.0, 10.79, 22.44], [-0.0, 6.13, 24.66], [2.17, 7.71, 24.61], [2.29, 9.15, 26.83], [0.13, 10.74, 26.76], [-0.08, 6.53, 28.91], [2.36, 7.48, 28.94], [4.35, 6.65, 7.75], [-2.18, 1.73, 6.94], [-2.18, 3.06, 9.27], [-4.36, 4.61, 9.41], [4.36, 6.19, 11.57], [-2.18, 1.57, 11.52], [-2.18, 3.08, 13.72], [-4.36, 4.62, 13.72], [4.36, 6.17, 15.9], [6.54, 7.71, 15.9], [-2.18, 3.08, 18.08], [-4.36, 4.62, 18.08], [4.36, 6.17, 20.26], [-2.18, 1.54, 20.26], [-2.18, 3.08, 22.44], [-4.36, 4.62, 22.44], [4.35, 6.21, 24.59], [-2.17, 1.56, 24.63], [-2.26, 3.05, 26.85], [-4.36, 4.69, 27.05], [4.5, 5.74, 28.94], [6.49, 7.5, 28.87], [4.35, 6.97, 49.34], [6.46, 6.97, 48.65], [0.44, 7.03, 48.79], [3.63, 4.94, 48.69], [5.69, 4.91, 48.02], [6.93, 6.98, 46.55], [0.39, 4.93, 46.07], [3.27, 6.84, 46.02], [6.26, 4.92, 45.84], [-0.35, 6.98, 45.26], [1.01, 4.89, 43.95], [3.13, 4.75, 43.32], [6.05, 6.94, 43.22], [0.27, 7.08, 43.12], [2.38, 6.94, 42.49], [3.75, 4.89, 41.07], [5.87, 4.75, 40.44], [0.08, 4.89, 40.34], [3.01, 7.08, 40.24], [5.13, 6.94, 39.61], [6.49, 4.89, 38.19], [-0.11, 6.8, 37.56], [2.82, 4.89, 37.46], [5.75, 7.08, 37.37], [-0.85, 0.78, 36.73], [0.51, 6.91, 35.32], [2.7, 6.91, 34.66], [5.7, 4.83, 34.35], [-0.22, 4.81, 34.54], [1.98, 4.85, 33.9], [3.26, 6.88, 32.43], [5.48, 7.13, 31.79], [-0.22, 11.05, 31.36], [2.38, 4.88, 31.66], [4.56, 4.95, 30.59], [-4.37, 4.91, 49.34], [-2.26, 4.92, 48.65], [0.44, 11.14, 48.79], [3.63, 9.05, 48.69], [-3.03, 2.86, 48.02], [-1.79, 4.92, 46.55], [0.39, 9.04, 46.07], [-5.45, 4.78, 46.02], [-2.46, 2.87, 45.84], [-0.35, 11.09, 45.26], [1.01, 9.0, 43.95], [3.13, 8.86, 43.32], [-2.66, 4.89, 43.22], [0.27, 11.19, 43.12], [-6.33, 4.89, 42.49], [3.75, 9.0, 41.07], [-2.85, 2.69, 40.44], [0.08, 9.0, 40.34], [-5.71, 5.02, 40.24], [-3.59, 4.89, 39.61], [-2.23, 2.83, 38.19], [-0.11, 10.92, 37.56], [2.82, 9.0, 37.46], [-2.97, 5.02, 37.37], [-0.85, 4.89, 36.73], [0.48, 11.01, 35.29], [-6.04, 4.85, 34.74], [-3.19, 2.8, 34.69], [-0.28, 8.93, 34.53], [1.89, 8.95, 33.94], [-5.48, 4.89, 32.54], [-3.27, 4.82, 31.95], [-0.4, 2.84, 31.98], [2.48, 8.99, 31.73], [-4.06, 2.91, 31.29], [-4.37, 9.02, 49.34], [-2.26, 9.03, 48.65], [0.44, 2.92, 48.79], [-5.09, 6.99, 48.69], [-3.03, 6.97, 48.02], [-1.79, 9.03, 46.55], [0.39, 0.82, 46.07], [3.27, 2.73, 46.02], [-2.46, 6.98, 45.84], [-0.35, 2.87, 45.26], [1.01, 0.78, 43.95], [-5.59, 6.8, 43.32], [-2.66, 9.0, 43.22], [0.27, 2.97, 43.12], [2.38, 2.83, 42.49], [-4.97, 6.94, 41.07], [-2.85, 6.8, 40.44], [0.08, 0.78, 40.34], [3.01, 2.97, 40.24], [-3.59, 9.0, 39.61], [-2.23, 6.94, 38.19], [-0.11, 2.69, 37.56], [-5.9, 6.94, 37.46], [-2.97, 9.13, 37.37], [-0.85, 9.0, 36.73], [0.57, 2.8, 35.38], [2.74, 2.82, 34.65], [-3.14, 6.97, 34.56], [-0.24, 0.79, 34.53], [-6.77, 6.94, 33.98], [3.34, 2.84, 32.34], [-3.29, 9.12, 31.5], [-0.45, 6.7, 31.77], [-6.29, 6.91, 31.77], [-4.15, 6.59, 30.8]], "largest_force_eV_per_A": 0.06}, "notes_on_the_results": {"warnings": ["In the slab of Sm₂O₂Te, the elements' potentials have shifted from the bulk's by amounts that differ by 0.27 eV, and their mean places its edges.", "In the joined cell, through much of the slab of Sm₂O₂Te, some distances between neighbours have changed by about 0.3 Å beyond any strain, so it may no longer have the structure that is named."]}, "run_times": ["structure search with the learned potential PET-MAD and D3 (193 atoms): 226 s on 16 vCPUs (Intel Xeon).", "r²SCAN+rVV10 potentials and edges of a bulk crystal in our DFT code, 2 runs (2 to 5 atoms): 8 to 14 s each on 16 vCPUs (AMD EPYC, Intel Xeon).", "HSE06 band edges of a bulk crystal in our DFT code (2 atoms): 15 s on 16 vCPUs (AMD EPYC).", "HSE06 band edges of a bulk crystal in our DFT code (5 atoms): 119 s on 16 vCPUs (AMD EPYC).", "r²SCAN+rVV10 relaxation of a slab in our DFT code, 3 runs (88 to 193 atoms): 35 to 1,173 s each on 16 vCPUs (AMD EPYC).", "r²SCAN+rVV10 single point of a slab in our DFT code, 3 runs (88 to 193 atoms): 38 to 260 s each on 16 vCPUs (AMD EPYC, Intel Xeon)."]}